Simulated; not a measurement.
{"title": "Ordered monolayers of R–PO(OH)₂ (R = butyl) on bare tetragonal W₂N(001), of the β-Mo₂N type", "method": "Plane-wave PAW DFT in VASP 6.6.1, at 0 K with no vibrations. rev-vdW-DF2 relaxed the structures, and r²SCAN+rVV10, optB88-vdW and BEEF-vdW are single points on those. The three vdW-DFs use VASP's recommended PAW datasets at 500 eV, and r²SCAN+rVV10 harder ones at 600 eV. The single points have real-space projectors, a dipole correction and on a metal a finer mesh of k-points than the relaxations. Smearing is Gaussian, of 0.15 eV on a metal and otherwise 0.03, and energies are extrapolated to none. At each density, rigid molecules with extended chains were packed from random starts, the learned potential PET-MAD-S with D3 relaxed and varied the best of those, and DFT relaxed the lowest few. The free molecule is the lowest of up to four conformers, with its chain extended. A second search on the potential began from the lowest arrangements of the heads and their protons that it had found with ethyl tails.", "known_errors": "This kind of calculation missed our marks against measured monolayers, each of which was compared at its measured density, or else at the one with the lowest energy per molecule. For 33 layers the change of work function was off by 0.5 to 0.6 eV (69 to 87%, by the functional), mostly too negative, which is about as poor as guessing one value. Only 8 of those were measured from a clean face, and there rev-vdW-DF2 was off by 0.4 eV (56%). The tilts of 22 were off by 23° (109%), mostly too large. The thicknesses of 13 were off by 18%, and the densities of 18 by 19%, both mostly too small. The energies are unchecked. A second, harder search of 55 random layers found a packing over 0.1 eV lower for 3 of them, by up to 0.3 eV (16%). It moved their changes of work function, which depend strongly on the packing, by about 0.14 eV (12%) on average, and by up to 1.6 eV. Finer k-points moved 16 layers' energies by at most 0.02 eV (0.3% on average). The layer is a perfect crystal with at most three molecules in its cell, on a flat face. So small a cell can space the heads unevenly, which overstates a layer's crowding. A real layer has disordered chains, domains and pinholes, and may rebuild the face, as thiolates do on Cu, Ag and Au by binding adatoms. The search started from the stated form of the head, with acidic protons free to move, so another form may be lower. No barrier to forming the layer, or to its falling apart, was calculated. The energies leave out the entropy that a gas loses on binding, and any solvent, so they don't by themselves say which density forms. ", "face": {"name": "bare tetragonal W₂N(001), of the β-Mo₂N type", "made": "The slab was cut from the bulk crystal, with 4 atomic layers. The lowest 2 are held at the bulk's places. The best arrangements from annealing with the learned potential PET-MAD-S were at most 0.01 eV lower in DFT. It keeps the lattice constants of r²SCAN+rVV10, and was relaxed again in each layer's own cell.", "caveat": "This ordered crystal is a model of the cubic phase, whose N atoms are disordered.", "known_error": "The values are for the face as it was prepared, unless a doubt says otherwise. "}, "molecule": {"formula": "C₄H₁₁O₃P", "smiles": "OP(=O)(O)CCCC", "R": "butyl"}, "equation": "R–PO(OH)₂ → RPO₃H* + ½ H₂", "notation": "* marks what is on the face, and a negative energy is downhill from the clean face and the gas. A tilt is from the face's normal, and the thickness runs from the clean face's highest atom to each molecule's highest, both other than H, and is averaged over the cell's molecules. The change of work function is that of the vacuum level over the face, against that under the slab.", "layers": [{"molecules_per_nm²": 3.64, "area_per_molecule_Å²": 27.5, "molecules_in_the_cell": 2, "k_points": "5×7", "energy_of_the_equation_per_molecule_eV": {"rev-vdW-DF2": -3.77, "r²SCAN+rVV10": -4.11, "optB88-vdW": -3.97, "BEEF-vdW": -3.26}, "energy_per_area_in_rev-vdW-DF2_eV_per_nm²": -13.7, "work_function_of_the_clean_slab_eV": {"rev-vdW-DF2": 4.23, "r²SCAN+rVV10": 3.92, "optB88-vdW": 4.23, "BEEF-vdW": 4.18}, "tilt_of_each_tail_degrees": [39, 45], "thickness_Å": 6.8, "gauche_bonds_within_the_cell's_tails": 0, "each_molecule's_bonds_to_the_face_Å": ["O–W 2.13, O–W 2.20", "O–W 2.19, O–W 2.22, O–W 2.26"], "packings_relaxed_with_the_potential": 236, "DFT's_other_packings_above_it_eV_per_molecule": [0.13, 0.15, 0.18]}], "structure_of_one_layer": {"molecules_per_nm²": 3.64, "cell_Å": [[-3.026, 9.077, 0.0], [-6.051, 0.0, 0.0], [0.0, 0.0, 36.0]], "atoms_Å": ["W -6.05 3.03 1.00 held", "N -1.51 1.51 1.14 held", "W 0.00 0.00 1.29 held", "W -4.54 1.51 2.96 held", "N -3.03 0.00 3.10 held", "W -7.56 7.56 3.25 held", "W 0.01 -0.01 5.17", "N -4.54 7.57 5.07", "W -2.97 6.09 5.37", "W -7.56 7.56 7.06", "N -6.04 6.07 7.28", "W -4.48 7.55 7.16", "W -3.03 -0.00 1.00 held", "N -7.56 7.56 1.14 held", "W -6.05 6.05 1.29 held", "W -4.54 7.56 2.96 held", "N -3.03 6.05 3.10 held", "W -4.54 4.54 3.25 held", "W -6.06 6.06 5.14", "N -1.52 4.55 5.06", "W -6.07 3.01 5.35", "W -4.50 4.55 6.94", "N -3.01 3.02 7.30", "W -1.42 4.46 7.14", "W -3.03 6.05 1.00 held", "N -4.54 4.54 1.14 held", "W -3.03 3.03 1.29 held", "W -1.51 4.54 2.96 held", "N -6.05 3.03 3.10 held", "W -1.51 1.51 3.25 held", "W -3.01 3.02 5.12", "N -4.53 1.50 5.07", "W -3.03 -0.01 5.38", "W -1.58 1.48 6.98", "N -0.02 0.04 7.34", "W -4.62 1.60 7.15", "O -1.20 -1.93 9.30", "P 0.10 -1.46 10.02", "O 1.38 -1.61 9.19", "O -0.09 0.02 10.55", "C 0.26 -2.43 11.52", "C 1.51 -2.06 12.34", "C 1.62 -2.87 13.63", "C 2.89 -2.53 14.42", "H 0.27 0.77 9.97", "H 0.31 -3.49 11.20", "H -0.66 -2.29 12.12", "H 1.48 -0.98 12.58", "H 2.41 -2.21 11.71", "H 1.61 -3.95 13.39", "H 0.73 -2.68 14.26", "H 2.96 -3.12 15.35", "H 3.79 -2.73 13.82", "H 2.90 -1.46 14.70", "O -7.06 4.06 9.26", "P -5.69 3.55 9.70", "O -5.21 2.16 9.22", "O -4.53 4.58 9.20", "C -5.57 3.53 11.49", "C -4.27 2.90 12.00", "C -4.14 2.95 13.52", "C -2.88 2.25 14.02", "H -4.57 5.60 9.39", "H -6.45 2.97 11.86", "H -5.68 4.58 11.84", "H -3.40 3.40 11.53", "H -4.23 1.85 11.67", "H -5.03 2.49 13.98", "H -4.14 4.01 13.86", "H -2.81 2.28 15.12", "H -2.87 1.19 13.71", "H -1.97 2.73 13.61"]}, "run_times": ["rev-vdW-DF2 relaxation of a molecule in VASP, with the learned potential PET-MAD-S choosing the steps, 4 runs (19 atoms): 325 to 1,616 s each on 32 vCPUs (AMD EPYC).", "single points of a molecule in VASP, in rev-vdW-DF2, optB88-vdW, BEEF-vdW (19 atoms): 177 s on 32 vCPUs (Intel Xeon).", "single points of a molecule in VASP, in r²SCAN+rVV10 (19 atoms): 283 s on 32 vCPUs (AMD EPYC).", "rev-vdW-DF2 relaxation of a molecule in VASP, with the learned potential PET-MAD-S choosing the steps (2 atoms): 160 s on 8 vCPUs (AMD EPYC).", "single points of a molecule in VASP, in rev-vdW-DF2, optB88-vdW, BEEF-vdW (2 atoms): 206 s on 8 vCPUs (AMD EPYC).", "single points of a molecule in VASP, in r²SCAN+rVV10 (2 atoms): 183 s on 8 vCPUs (AMD EPYC).", "search over packings with the learned potential PET-MAD-S and D3, 6 runs (60 to 72 atoms): 534 to 1,123 s each on 32 vCPUs (AMD EPYC, Intel Xeon).", "rev-vdW-DF2 relaxation in VASP, with the learned potential PET-MAD-S choosing the steps, 4 runs (72 atoms): 1,813 to 6,541 s each on 32 vCPUs (AMD EPYC).", "rev-vdW-DF2 relaxation in VASP, with the learned potential PET-MAD-S choosing the steps, 2 runs (36 atoms): 3,179 to 3,187 s each on 16 vCPUs (AMD EPYC, Intel Xeon).", "single points in VASP, in rev-vdW-DF2, optB88-vdW, BEEF-vdW (72 atoms): 3,830 s on 32 vCPUs (AMD EPYC).", "single points in VASP, in r²SCAN+rVV10, 2 runs (36 to 72 atoms): 3,839 to 5,243 s each on 32 vCPUs (AMD EPYC).", "single points in VASP, in rev-vdW-DF2, with spin (72 atoms): 1,516 s on 32 vCPUs (AMD EPYC).", "single points in VASP, in rev-vdW-DF2, optB88-vdW, BEEF-vdW (36 atoms): 4,484 s on 16 vCPUs (AMD EPYC)."]}